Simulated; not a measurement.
{"reaction": "Rh(acac)(cod) + CH3 → Rh(cyclo[CH2CH2CHCHCH2CHCHCH])(acac) + CH4", "what": "Abstraction in the gas: CH3 takes H from C.", "abbreviations": {"acac": "acetylacetonate, C5H7O2", "cod": "1,5-cyclooctadiene, C8H12"}, "about": "One reaction of two uncharged molecules in the gas. The first is a precursor for atomic layer or chemical vapour deposition, a fragment of one or the product of its earlier exchanges, and the other a co-reactant, etchant, by-product or radical that it may meet. Such reactions run where doses overlap, and are only analogues of those on a surface. The reaction was listed by rule, so the same pair may react faster in another way, and its molecules may never have been made. Each is taken as a monomer, though some, such as BH3 and many of Al's, dimerise. Formulas show which atoms are joined, and no multiple bonds.", "method": {"program": "PySCF 2.15.1, in Gaussian basis sets with density fitting. Elements beyond Kr have scalar-relativistic core potentials, and lighter ones no relativity.", "search": "The learned potential OrbMol-v2 searched each molecule's shapes, conformers and spins. It sought the path from random guesses with the bonds half made, and by drawing the free molecules together, and followed each saddle down on both sides. Isomers of one complex are taken to interconvert freely.", "structures": "The lowest few forms of each molecule and the lowest path's saddles were relaxed in ωB97X-D3(BJ), in def2-TZVP with def2-SVP on C and H. So were that path's intermediates, and the reactants' complex and the deepest one where the potential binds them by over 34 kJ/mol, in one whole spin. That functional also gave the harmonic vibrations (by finite differences), the dipoles, the Mayer bond orders and the Hirshfeld charges, whose free atoms are spherical, spin-restricted Hartree–Fock ones.", "energies": "Single points on those structures in def2-TZVPD, with no counterpoise correction. ωB97M-V is the main method, and each molecule has the spin that is lowest in it. Open shells are unrestricted, and so is a singlet saddle, pair's complex or molecule with a partly filled d shell, where ωB97X-D3(BJ) finds that lower. Those states were tested for stability only in that functional, from which the others start. The d⁰ molecules of Cr, Ru and Os were tested too, unless a doubt says otherwise, but are taken as open shells only where all four functionals prefer that by 8 kJ/mol or more, since exact exchange favours it. Other singlet molecules are restricted and untested. r²SCAN has no exact exchange, and usually puts barriers too low. Spin–orbit coupling is left out, but for the levels of free O, OH and halogen atoms, which are from separate first-order PBE0 runs in our DFT code.", "thermal_terms": "Ideal gases at 1 bar, of rigid rotors with unscaled harmonic vibrations, each in one conformer. The entropy of modes under about 100 cm⁻¹ is damped by Grimme's formula. All the methods share these terms.", "rates": "Transition-state theory from the free reactants over each saddle, with Eckart's tunnelling. That is in series with their meeting, as hard spheres 5 Å across, and with the products' parting, by detailed balance with such a meeting (or for a single product, with its falling apart at kT/h). They're forward rates, in the limit of high pressure, with any complex in a steady state. An error of 10 kJ/mol changes one eightfold at 300 °C. The shared entropies' error can be tenfold too, and isn't in the spread."}, "known_errors": ["Against measurements on small molecules, ωB97M-V missed three of our five marks. Its reaction enthalpies are off by 7 kJ/mol on average (8%) in 27 cases with no transition metal, which passed, and by 20 (24%) in 14 with one, which missed. Its 16 rates of abstraction are off threefold on average, which passed. Its 12 other rates are off twentyfold, and their changes between like cases by 106%, which missed. The worst are its only two of transition metals: Ti(NMe2)4 with NH3 is ten million times too slow, for no known reason, and Fe(CO)4 with H2, which changes spin, 20,000 times too fast. Its 20 activation energies are off by 7 kJ/mol (42%), which missed. In that order CCSD(T), which lacks that Ti case, is off by 6%, 16%, elevenfold, eightfold and 21%. Four more cases have no calculated rate. Nearly all the rates are of silanes and germanes, and none is of Mo, W, Ru, Rh or Ir, nor of an exchange between centres, a silylation, an addition to an oxo or a transfer of O.", "In 47 random cases with a rate, most of them small, a separate search from other random starts gave one over ten times higher in 1 (2%), by 300,000 times, and over ten times lower in 2.", "DFT refines only the potential's lowest saddle for a stage, unless that fails. "], "molecules": {"Rh(acac)(cod)": {"spin": "singlet", "reacting_bonds": ["C–H 1.11 Å, order 0.94"], "charges_e": ["Rh +0.34", "C -0.07"], "dipole_D": 0.47, "symmetry_number": 2}, "CH3": {"spin": "doublet", "dipole_D": 0.0, "symmetry_number": 6}, "Rh(cyclo[CH2CH2CHCHCH2CHCHCH])(acac)": {"spin": "doublet", "charges_e": ["Rh +0.35"], "dipole_D": 0.64, "symmetry_number": 1}, "CH4": {"spin": "singlet", "reacting_bonds": ["C–H 1.10 Å, order 1.00"], "dipole_D": 0.0, "symmetry_number": 12}}, "reaction_enthalpy_at_298_K_kJ_mol": {"ωB97M-V": -69.5, "PW6B95-D3(BJ)": -78.9, "PBE0-D3(BJ)": -68.5, "r²SCAN-D4": -67.1, "range": "11.8 kJ/mol, 17% of their mean size", "signs": "agree"}, "of_which_zero_point_kJ_mol": 2.9, "reaction_entropy_at_298_K_J_mol_K": 8.7, "ωB97M-V_reaction_free_energy_at_1_bar_kJ_mol": {"100 °C": -72.7, "200 °C": -73.4, "300 °C": -73.9, "400 °C": -74.5}, "paths": [{"whole_spin": "doublet", "tries": 208, "path": "The lowest found. A lower one may exist.", "stages": [{"saddle_between": "the reactants' complex and the products' complex, by descents on the potential, whose saddle is like this one", "imaginary_mode_cm-1": "1559i", "enthalpy_over_the_free_reactants_at_298_K_kJ_mol": {"ωB97M-V": 34.5, "PW6B95-D3(BJ)": 22.5, "PBE0-D3(BJ)": 17.8, "r²SCAN-D4": 15.3, "range": "19.2 kJ/mol, 85% of their mean size", "signs": "agree"}, "of_which_zero_point_kJ_mol": -3.4, "entropy_at_298_K_J_mol_K": -130.2, "parting": ["C–H 1.27 Å, order 0.57"], "forming": ["C–H 1.44 Å, order 0.48"], "charge_on_the_first_reactants_atoms_e": 0.02, "spin_on_them": 0.45, "structure_Å": "Rh 0.00 0.00 0.00; C 0.46 0.88 -4.22; H 0.24 0.32 -5.14; H 1.53 1.13 -4.19; H -0.10 1.83 -4.23; C 0.10 0.12 -2.96; O 0.35 0.74 -1.88; C -0.46 -1.17 -3.08; H -0.61 -1.55 -4.09; C -0.85 -2.00 -2.02; C -1.44 -3.36 -2.33; H -2.44 -3.42 -1.89; H -1.51 -3.55 -3.41; H -0.82 -4.14 -1.86; O -0.75 -1.74 -0.78; C 1.43 1.35 0.73; H 2.03 1.64 -0.14; C 0.16 1.93 0.83; H -0.14 2.62 0.03; C -0.63 2.07 2.13; H 0.07 2.19 2.98; H -1.22 2.99 2.10; C -1.55 0.86 2.35; H -1.66 0.70 3.61; H -2.58 1.07 2.03; C -1.05 -0.42 1.77; H -1.83 -1.14 1.50; C 0.26 -0.90 1.89; H 0.41 -1.97 1.69; C 1.34 -0.22 2.72; H 1.97 -0.98 3.19; H 0.87 0.33 3.55; C 2.21 0.72 1.86; H 3.03 0.14 1.42; H 2.68 1.50 2.49; C -1.70 0.53 5.04; H -1.18 -0.42 5.20; H -2.77 0.50 5.28; H -1.17 1.41 5.44"}], "lowest_complexes_found": [{"what": "the reactants' complex", "enthalpy_over_the_free_reactants_at_298_K_kJ_mol": {"signs": "agree"}, "entropy_at_298_K_J_mol_K": -144.9, "parting": ["C–H 1.10 Å, order 0.93"], "forming": ["C–H 2.87 Å, order 0.00"], "other_bonds_between_the_two": ["Rh–C 2.18 Å, order 0.85"], "charge_on_the_first_reactants_atoms_e": 0.17, "spin_on_them": 0.68}]}], "rates": {"°C": [100, 200, 300, 400], "log10_rate_constant_cm3_per_molecule_and_s": {"ωB97M-V": [-17.4, -16.6, -16.0, -15.5], "PW6B95-D3(BJ)": [-15.8, -15.3, -14.9, -14.6], "PBE0-D3(BJ)": [-15.2, -14.8, -14.5, -14.2], "r²SCAN-D4": [-14.9, -14.5, -14.3, -14.0], "range": [2.5, 2.1, 1.7, 1.5]}, "ωB97M-V_log10_chance_per_collision": [-8.2, -7.4, -6.8, -6.4], "ωB97M-V_limited_at_300_°C_by": "a saddle", "ωB97M-V_tunnelling_factor_at_the_highest_saddle": [5.5, 2.8, 2.0, 1.6]}, "run_times": ["search over shapes, conformers and spins, with the learned potential OrbMol-v2, 2 runs (34 to 35 atoms): 148 to 163 s each on 16 vCPUs (AMD EPYC).", "ωB97X-D3(BJ) relaxations and vibrations, and single points in four functionals, in PySCF, 2 runs (34 to 35 atoms): 6,096 to 9,045 s each on 16 vCPUs (AMD EPYC).", "search over shapes, conformers and spins, with the learned potential OrbMol-v2, 2 runs (4 to 5 atoms): 9 to 13 s each on 4 vCPUs (AMD EPYC, Intel Xeon).", "ωB97X-D3(BJ) relaxations and vibrations, and single points in four functionals, in PySCF, 2 runs (4 to 5 atoms): 15 to 17 s each on 4 vCPUs (AMD EPYC).", "search for a reaction's path, with the learned potential OrbMol-v2, 2 runs (39 atoms): 1,763 to 2,380 s each on 16 vCPUs (AMD EPYC).", "ωB97X-D3(BJ) saddle search and vibrations, and single points in four functionals, in PySCF (39 atoms): 17,599 s on 16 vCPUs (AMD EPYC).", "ωB97X-D3(BJ) relaxation of a complex, its vibrations, and single points in four functionals, in PySCF (39 atoms): 14,967 s on 16 vCPUs (AMD EPYC)."]}